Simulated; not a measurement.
{"reaction": "SiCl4 + SiH2Cl2 → SiHCl2SiCl3 + HCl", "what": "Silylation in the gas: the SiHCl2 of SiH2Cl2 takes the place of Cl on Si, and that leaves with its H.", "about": "One reaction of two uncharged molecules in the gas. The first is a precursor for atomic layer or chemical vapour deposition, a fragment of one or the product of its earlier exchanges, and the other a co-reactant, etchant, by-product or radical that it may meet. Such reactions run where doses overlap, and are only analogues of those on a surface. The reaction was listed by rule, so the same pair may react faster in another way, and its molecules may never have been made. Each is taken as a monomer, though some, such as BH3 and many of Al's, dimerise. Formulas show which atoms are joined, and no multiple bonds.", "method": {"program": "PySCF 2.15.1, in Gaussian basis sets with density fitting. Elements beyond Kr have scalar-relativistic core potentials, and lighter ones no relativity.", "search": "The learned potential OrbMol-v2 searched each molecule's shapes, conformers and spins. It sought the path from random guesses with the bonds half made, and by drawing the free molecules together, and followed each saddle down on both sides. Isomers of one complex are taken to interconvert freely.", "structures": "The lowest few forms of each molecule and the lowest path's saddles were relaxed in ωB97X-D3(BJ), in def2-TZVP with def2-SVP on C and H. So were that path's intermediates, and the reactants' complex and the deepest one where the potential binds them by over 34 kJ/mol, in one whole spin. That functional also gave the harmonic vibrations (by finite differences), the dipoles, the Mayer bond orders and the Hirshfeld charges, whose free atoms are spherical, spin-restricted Hartree–Fock ones.", "energies": "Single points on those structures in def2-TZVPD, with no counterpoise correction. ωB97M-V is the main method, and each molecule has the spin that is lowest in it. Open shells are unrestricted, and so is a singlet saddle, pair's complex or molecule with a partly filled d shell, where ωB97X-D3(BJ) finds that lower. Those states were tested for stability only in that functional, from which the others start. The d⁰ molecules of Cr, Ru and Os were tested too, unless a doubt says otherwise, but are taken as open shells only where all four functionals prefer that by 8 kJ/mol or more, since exact exchange favours it. Other singlet molecules are restricted and untested. r²SCAN has no exact exchange, and usually puts barriers too low. Spin–orbit coupling is left out, but for the levels of free O, OH and halogen atoms, which are from separate first-order PBE0 runs in our DFT code.", "CCSD(T)": "On restricted Hartree–Fock orbitals with a frozen core, in def2-TZVPP, plus MP2's change on going to def2-QZVPP. It isn't extrapolated to a complete basis. Transition metals' outer s and p shells, and the d shells of Ga to Br and In to I, are correlated in these valence bases with no counterpoise correction, which overbinds their saddles and complexes (by up to 26 kJ/mol, or 39%, in a few tests in MP2).", "thermal_terms": "Ideal gases at 1 bar, of rigid rotors with unscaled harmonic vibrations, each in one conformer. The entropy of modes under about 100 cm⁻¹ is damped by Grimme's formula. All the methods share these terms.", "rates": "Transition-state theory from the free reactants over each saddle, with Eckart's tunnelling. That is in series with their meeting, as hard spheres 5 Å across, and with the products' parting, by detailed balance with such a meeting (or for a single product, with its falling apart at kT/h). They're forward rates, in the limit of high pressure, with any complex in a steady state. An error of 10 kJ/mol changes one eightfold at 300 °C. The shared entropies' error can be tenfold too, and isn't in the spread."}, "known_errors": ["Against measurements on small molecules, ωB97M-V missed three of our five marks. Its reaction enthalpies are off by 7 kJ/mol on average (8%) in 27 cases with no transition metal, which passed, and by 20 (24%) in 14 with one, which missed. Its 16 rates of abstraction are off threefold on average, which passed. Its 12 other rates are off twentyfold, and their changes between like cases by 106%, which missed. The worst are its only two of transition metals: Ti(NMe2)4 with NH3 is ten million times too slow, for no known reason, and Fe(CO)4 with H2, which changes spin, 20,000 times too fast. Its 20 activation energies are off by 7 kJ/mol (42%), which missed. In that order CCSD(T), which lacks that Ti case, is off by 6%, 16%, elevenfold, eightfold and 21%. Four more cases have no calculated rate. Nearly all the rates are of silanes and germanes, and none is of Mo, W, Ru, Rh or Ir, nor of an exchange between centres, a silylation, an addition to an oxo or a transfer of O.", "In 47 random cases with a rate, most of them small, a separate search from other random starts gave one over ten times higher in 1 (2%), by 300,000 times, and over ten times lower in 2.", "DFT refines only the potential's lowest saddle for a stage, unless that fails. "], "molecules": {"SiCl4": {"spin": "singlet", "reacting_bonds": ["Si–Cl 2.02 Å, order 1.25"], "charges_e": ["Si +0.34"], "dipole_D": 0.01, "symmetry_number": 12}, "SiH2Cl2": {"spin": "singlet", "reacting_bonds": ["H–Si 1.47 Å, order 0.94"], "dipole_D": 1.23, "symmetry_number": 2}, "SiHCl2SiCl3": {"spin": "singlet", "reacting_bonds": ["Si–Si 2.31 Å, order 0.90"], "charges_e": ["Si +0.25"], "dipole_D": 0.9, "symmetry_number": 1}, "HCl": {"spin": "singlet", "reacting_bonds": ["H–Cl 1.28 Å, order 0.99"], "dipole_D": 1.26, "symmetry_number": 1}}, "reaction_enthalpy_at_298_K_kJ_mol": {"ωB97M-V": 96.2, "PW6B95-D3(BJ)": 88.2, "PBE0-D3(BJ)": 80.2, "r²SCAN-D4": 90.4, "CCSD(T)": 91.9, "range": "16.0 kJ/mol, 18% of their mean size", "signs": "agree"}, "of_which_zero_point_kJ_mol": -6.0, "reaction_entropy_at_298_K_J_mol_K": 1.5, "ωB97M-V_reaction_free_energy_at_1_bar_kJ_mol": {"100 °C": 96.5, "200 °C": 97.5, "300 °C": 98.5, "400 °C": 99.6}, "paths": [{"whole_spin": "singlet", "tries": 192, "path": "The lowest found. A lower one may exist.", "stages": [{"saddle_between": "the reactants' complex and the products' complex, by descents in DFT", "imaginary_mode_cm-1": "1061i", "enthalpy_over_the_free_reactants_at_298_K_kJ_mol": {"ωB97M-V": 284.9, "PW6B95-D3(BJ)": 265.5, "PBE0-D3(BJ)": 250.8, "r²SCAN-D4": 254.4, "CCSD(T)": 290.9, "range": "40.1 kJ/mol, 15% of their mean size", "signs": "agree"}, "of_which_zero_point_kJ_mol": -5.3, "entropy_at_298_K_J_mol_K": -148.7, "parting": ["Si–Cl 2.49 Å, order 0.58", "H–Si 1.79 Å, order 0.29"], "forming": ["Si–Si 2.61 Å, order 0.51", "H–Cl 1.64 Å, order 0.33"], "other_bonds_between_the_two": ["Si–H 1.69 Å, order 0.30"], "charge_on_the_first_reactants_atoms_e": -0.13, "structure_Å": "Cl 0.00 0.00 0.00; Si 0.62 1.91 0.14; Cl 1.94 2.67 -1.18; Cl 2.54 1.14 1.53; Cl -1.11 2.92 -0.46; Cl 0.85 3.01 4.08; Si 0.02 3.31 2.25; H -1.42 3.07 2.36; H 1.23 2.12 1.69; Cl 0.51 5.16 1.60"}]}], "rates": {"°C": [100, 200, 300, 400], "log10_rate_constant_cm3_per_molecule_and_s": {"ωB97M-V": [-53.8, -45.4, -39.9, -36.0], "PW6B95-D3(BJ)": [-51.1, -43.3, -38.1, -34.5], "PBE0-D3(BJ)": [-49.0, -41.7, -36.8, -33.4], "r²SCAN-D4": [-49.6, -42.1, -37.1, -33.6], "CCSD(T)": [-54.7, -46.1, -40.5, -36.5], "range": [5.7, 4.4, 3.7, 3.1]}, "ωB97M-V_log10_chance_per_collision": [-44.3, -35.9, -30.5, -26.6], "ωB97M-V_limited_at_300_°C_by": "a saddle", "ωB97M-V_tunnelling_factor_at_the_highest_saddle": [2.3, 1.6, 1.4, 1.3]}, "run_times": ["search over shapes, conformers and spins, with the learned potential OrbMol-v2, 4 runs (2 to 8 atoms): 10 to 17 s each on 4 vCPUs (AMD EPYC, Intel Xeon).", "ωB97X-D3(BJ) relaxations and vibrations, and single points in four functionals, in PySCF, 2 runs (5 to 8 atoms): 105 to 547 s each on 8 vCPUs (AMD EPYC).", "ωB97X-D3(BJ) relaxations and vibrations, and single points in four functionals, in PySCF, 2 runs (2 to 5 atoms): 8 to 66 s each on 4 vCPUs (AMD EPYC).", "search for a reaction's path, with the learned potential OrbMol-v2, 2 runs (10 atoms): 115 to 319 s each on 16 vCPUs (AMD EPYC, Intel Xeon).", "ωB97X-D3(BJ) saddle search and vibrations, and single points in four functionals, in PySCF (10 atoms): 1,621 s on 16 vCPUs (AMD EPYC).", "CCSD(T) in a triple-zeta basis, and MP2 in that and a quadruple-zeta one, in PySCF, 2 runs (8 to 10 atoms): 1,014 to 1,951 s each on 16 vCPUs (AMD EPYC, Intel Xeon).", "CCSD(T) in a triple-zeta basis, and MP2 in that and a quadruple-zeta one, in PySCF (5 atoms): 164 s on 8 vCPUs (AMD EPYC).", "CCSD(T) in a triple-zeta basis, and MP2 in that and a quadruple-zeta one, in PySCF, 2 runs (2 to 5 atoms): 4 to 63 s each on 4 vCPUs (AMD EPYC)."]}